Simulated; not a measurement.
{"title": "Ordered monolayers of R–C≡CH (R = dodecyl) on bare RuAl(110)", "method": "Plane-wave PAW DFT in VASP 6.6.1, at 0 K with no vibrations. rev-vdW-DF2 relaxed the structures, and r²SCAN+rVV10, optB88-vdW and BEEF-vdW are single points on those. The three vdW-DFs use VASP's recommended PAW datasets at 500 eV, and r²SCAN+rVV10 harder ones at 600 eV. The single points have real-space projectors, a dipole correction and on a metal a finer mesh of k-points than the relaxations. Smearing is Gaussian, of 0.15 eV on a metal and otherwise 0.03, and energies are extrapolated to none. At each density, rigid molecules with extended chains were packed from random starts, the learned potential PET-MAD-S with D3 relaxed and varied the best of those, and DFT relaxed the lowest few. The free molecule is the lowest of up to four conformers, with its chain extended.", "known_errors": "This kind of calculation missed our marks against measured monolayers, each of which was compared at its measured density, or else at the one with the lowest energy per molecule. For 33 layers the change of work function was off by 0.5 to 0.6 eV (69 to 87%, by the functional), mostly too negative, which is about as poor as guessing one value. Only 8 of those were measured from a clean face, and there rev-vdW-DF2 was off by 0.4 eV (56%). The tilts of 22 were off by 23° (109%), mostly too large. The thicknesses of 13 were off by 18%, and the densities of 18 by 19%, both mostly too small. The energies are unchecked. A second, harder search of 55 random layers found a packing over 0.1 eV lower for 3 of them, by up to 0.3 eV (16%). It moved their changes of work function, which depend strongly on the packing, by about 0.14 eV (12%) on average, and by up to 1.6 eV. Finer k-points moved 16 layers' energies by at most 0.02 eV (0.3% on average). The layer is a perfect crystal with at most three molecules in its cell, on a flat face. So small a cell can space the heads unevenly, which overstates a layer's crowding. A real layer has disordered chains, domains and pinholes, and may rebuild the face, as thiolates do on Cu, Ag and Au by binding adatoms. The search started from the stated form of the head, with acidic protons free to move, so another form may be lower. No barrier to forming the layer, or to its falling apart, was calculated. The energies leave out the entropy that a gas loses on binding, and any solvent, so they don't by themselves say which density forms. ", "face": {"name": "bare RuAl(110)", "made": "The slab was cut from the bulk crystal, with 4 atomic layers. The lowest 2 are held at the bulk's places. It keeps the lattice constants of r²SCAN+rVV10, and was relaxed again in each layer's own cell.", "caveat": "In r²SCAN+rVV10 this slab is slightly lower with weak magnetic moments, which may be an artefact of the functional."}, "molecule": {"formula": "C₁₄H₂₆", "smiles": "C#CCCCCCCCCCCCC", "R": "dodecyl"}, "equation": "R–C≡CH → RCC* + ½ H₂", "notation": "* marks what is on the face, and a negative energy is downhill from the clean face and the gas. A tilt is from the face's normal, and the thickness runs from the clean face's highest atom to each molecule's highest, both other than H, and is averaged over the cell's molecules. The change of work function is that of the vacuum level over the face, against that under the slab.", "layers": [{"molecules_per_nm²": 5.32, "area_per_molecule_Å²": 18.8, "molecules_in_the_cell": 2, "k_points": "6×8", "energy_of_the_equation_per_molecule_eV": {"rev-vdW-DF2": -2.93, "r²SCAN+rVV10": -3.13, "optB88-vdW": -3.19, "BEEF-vdW": -2.13}, "energy_per_area_in_rev-vdW-DF2_eV_per_nm²": -15.6, "change_of_work_function_eV": {"rev-vdW-DF2": -1.26, "r²SCAN+rVV10": -1.3, "optB88-vdW": -1.2, "BEEF-vdW": -1.14}, "work_function_of_the_clean_slab_eV": {"rev-vdW-DF2": 4.94, "r²SCAN+rVV10": 4.81, "optB88-vdW": 4.91, "BEEF-vdW": 4.91}, "tilt_of_each_tail_degrees": [28, 27], "thickness_Å": 15.6, "gauche_bonds_within_the_cell's_tails": 0, "each_molecule's_bonds_to_the_face_Å": ["C–Al 1.96, C–Ru 2.10, C–Ru 2.16, C–Ru 2.17, C–Ru 2.21, C–Al 2.29", "C–Ru 1.97, C–Ru 2.08, C–Ru 2.09, C–Al 2.37"], "packings_relaxed_with_the_potential": 80, "DFT's_other_packings_above_it_eV_per_molecule": [0.01, 0.05]}, {"molecules_per_nm²": 3.99, "area_per_molecule_Å²": 25.1, "molecules_in_the_cell": 1, "k_points": "9×9", "energy_of_the_equation_per_molecule_eV": {"rev-vdW-DF2": -3.22, "r²SCAN+rVV10": -3.42, "optB88-vdW": -3.45, "BEEF-vdW": -2.56}, "energy_per_area_in_rev-vdW-DF2_eV_per_nm²": -12.8, "change_of_work_function_eV": {"rev-vdW-DF2": -0.74, "r²SCAN+rVV10": -0.77, "optB88-vdW": -0.7, "BEEF-vdW": -0.65}, "work_function_of_the_clean_slab_eV": {"rev-vdW-DF2": 4.97, "r²SCAN+rVV10": 4.81, "optB88-vdW": 4.92, "BEEF-vdW": 4.91}, "tilt_of_each_tail_degrees": [44], "thickness_Å": 12.7, "gauche_bonds_within_the_cell's_tails": 0, "each_molecule's_bonds_to_the_face_Å": ["C–Al 1.92, C–Ru 2.13, C–Ru 2.14, C–Al 2.17, C–Ru 2.20, C–Ru 2.23"], "packings_relaxed_with_the_potential": 64, "DFT's_other_packings_above_it_eV_per_molecule": [0.18]}, {"molecules_per_nm²": 3.19, "area_per_molecule_Å²": 31.3, "molecules_in_the_cell": 2, "k_points": "4×8", "energy_of_the_equation_per_molecule_eV": {"rev-vdW-DF2": -3.08, "r²SCAN+rVV10": -3.3, "optB88-vdW": -3.3, "BEEF-vdW": -2.34}, "energy_per_area_in_rev-vdW-DF2_eV_per_nm²": -9.8, "change_of_work_function_eV": {"rev-vdW-DF2": -1.06, "r²SCAN+rVV10": -1.1, "optB88-vdW": -1.03, "BEEF-vdW": -0.97}, "work_function_of_the_clean_slab_eV": {"rev-vdW-DF2": 4.97, "r²SCAN+rVV10": 4.82, "optB88-vdW": 4.92, "BEEF-vdW": 4.91}, "tilt_of_each_tail_degrees": [59, 53], "thickness_Å": 10.3, "gauche_bonds_within_the_cell's_tails": 0, "each_molecule's_bonds_to_the_face_Å": ["C–Al 1.94, C–Ru 2.10, C–Ru 2.11, C–Al 2.19, C–Ru 2.20, C–Ru 2.21", "C–Ru 1.95, C–Ru 2.07, C–Ru 2.14, C–Al 2.23"], "packings_relaxed_with_the_potential": 80, "DFT's_other_packings_above_it_eV_per_molecule": [0.06, 0.08]}], "between_the_densities": {"molecules_per_nm²_with_the_lowest_energy_per_molecule": {"rev-vdW-DF2": 3.99, "r²SCAN+rVV10": 3.99, "optB88-vdW": 3.99, "BEEF-vdW": 3.99}, "one_density_is_within_0.05_eV_of_the_lowest_in_every_method": true, "energy_of_each_added_molecule_eV": {"from 3.19 to 3.99 per nm²": {"rev-vdW-DF2": -3.7, "r²SCAN+rVV10": -3.9, "optB88-vdW": -4.0, "BEEF-vdW": -3.4}, "from 3.99 to 5.32 per nm²": {"rev-vdW-DF2": -2.1, "r²SCAN+rVV10": -2.3, "optB88-vdW": -2.4, "BEEF-vdW": -0.8}}, "note": "An added molecule's energy is a small difference between two layers, which magnifies their errors several times."}, "structure_of_one_layer": {"molecules_per_nm²": 5.32, "cell_Å": [[-5.954, 4.21, 0.0], [-2.977, -4.21, 0.0], [0.0, 0.0, 42.0]], "atoms_Å": ["Ru -2.98 2.10 1.00 held", "Al -1.49 0.00 1.00 held", "Ru -2.98 0.00 3.10 held", "Al -4.47 -2.10 3.10 held", "Ru -2.96 2.13 5.21", "Al -4.45 0.01 5.16", "Ru -5.91 0.01 7.41", "Al -4.44 2.08 7.29", "Ru -2.98 -2.10 1.00 held", "Al -7.44 0.00 1.00 held", "Ru 0.00 0.00 3.10 held", "Al -1.49 -2.10 3.10 held", "Ru -2.96 -2.13 5.26", "Al -1.50 -0.00 5.20", "Ru -2.91 0.08 7.35", "Al -4.45 -2.03 7.28", "Ru -5.95 2.10 1.00 held", "Al -4.47 0.00 1.00 held", "Ru -5.95 0.00 3.10 held", "Al -4.47 2.10 3.10 held", "Ru -5.98 2.11 5.27", "Al -7.45 -0.02 5.20", "Ru -2.93 -4.21 7.54", "Al -1.51 -2.14 7.39", "C -1.59 -0.74 8.76", "C -1.55 0.61 8.94", "C -1.47 1.46 10.18", "C -0.74 0.76 11.33", "C -1.65 -0.11 12.21", "C -0.86 -0.74 13.35", "C -1.72 -1.37 14.45", "C -0.88 -1.90 15.61", "C -1.71 -2.51 16.73", "C -0.86 -3.03 17.89", "C -1.69 -3.66 19.01", "C -0.86 -4.18 20.18", "C -1.71 -4.79 21.29", "C -0.91 -5.25 22.50", "H -0.96 2.41 9.94", "H -2.50 1.73 10.48", "H 0.07 0.15 10.91", "H -0.26 1.52 11.97", "H -2.46 0.52 12.62", "H -2.13 -0.89 11.59", "H -0.16 -1.50 12.95", "H -0.23 0.04 13.82", "H -2.44 -0.62 14.82", "H -2.33 -2.19 14.03", "H -0.15 -2.64 15.24", "H -0.27 -1.07 16.02", "H -2.32 -3.34 16.33", "H -2.43 -1.77 17.11", "H -0.25 -2.20 18.31", "H -0.13 -3.77 17.51", "H -2.29 -4.49 18.59", "H -2.42 -2.91 19.38", "H -0.12 -4.92 19.82", "H -0.26 -3.35 20.61", "H -2.28 -5.65 20.87", "H -2.48 -4.06 21.60", "H -0.13 -5.98 22.22", "H -0.40 -4.39 22.98", "H -1.55 -5.72 23.26", "C -7.42 0.20 8.84", "C -6.25 0.29 9.45", "C -5.55 0.48 10.74", "C -6.29 -0.16 11.94", "C -5.40 -0.51 13.13", "C -6.18 -1.19 14.25", "C -5.33 -1.72 15.41", "C -6.17 -2.37 16.52", "C -5.33 -2.92 17.67", "C -6.17 -3.55 18.79", "C -5.33 -4.08 19.95", "C -6.15 -4.68 21.09", "C -5.29 -5.21 22.24", "C -6.10 -5.78 23.40", "H -4.52 0.09 10.67", "H -5.44 1.58 10.90", "H -7.10 0.52 12.27", "H -6.79 -1.08 11.59", "H -4.58 -1.18 12.79", "H -4.90 0.40 13.52", "H -6.94 -0.49 14.65", "H -6.76 -2.03 13.82", "H -4.60 -2.45 15.02", "H -4.74 -0.89 15.84", "H -6.90 -1.63 16.91", "H -6.77 -3.19 16.08", "H -4.71 -2.11 18.10", "H -4.62 -3.67 17.29", "H -6.78 -4.37 18.37", "H -6.89 -2.80 19.17", "H -4.70 -3.26 20.35", "H -4.62 -4.84 19.57", "H -6.85 -3.92 21.48", "H -6.78 -5.50 20.70", "H -4.64 -4.39 22.61", "H -4.60 -5.98 21.85", "H -6.76 -5.01 23.84", "H -6.75 -6.60 23.07", "H -5.45 -6.16 24.20"]}, "run_times": ["rev-vdW-DF2 relaxation of a molecule in VASP, with the learned potential PET-MAD-S choosing the steps (40 atoms): 304 s on 32 vCPUs (Intel Xeon).", "single points of a molecule in VASP, in rev-vdW-DF2, optB88-vdW, BEEF-vdW (40 atoms): 408 s on 32 vCPUs (AMD EPYC).", "single points of a molecule in VASP, in r²SCAN+rVV10 (40 atoms): 608 s on 32 vCPUs (AMD EPYC).", "rev-vdW-DF2 relaxation of a molecule in VASP, with the learned potential PET-MAD-S choosing the steps (2 atoms): 160 s on 8 vCPUs (AMD EPYC).", "single points of a molecule in VASP, in rev-vdW-DF2, optB88-vdW, BEEF-vdW (2 atoms): 206 s on 8 vCPUs (AMD EPYC).", "single points of a molecule in VASP, in r²SCAN+rVV10 (2 atoms): 183 s on 8 vCPUs (AMD EPYC).", "search over packings with the learned potential PET-MAD-S and D3, 2 runs (102 to 118 atoms): 554 to 794 s each on 32 vCPUs (AMD EPYC, Intel Xeon).", "rev-vdW-DF2 relaxation in VASP, with the learned potential PET-MAD-S choosing the steps, 9 runs (55 to 118 atoms): 1,221 to 4,711 s each on 32 vCPUs (AMD EPYC, Intel Xeon).", "rev-vdW-DF2 relaxation in VASP, with the learned potential PET-MAD-S choosing the steps, 8 runs (16 to 40 atoms): 523 to 3,178 s each on 16 vCPUs (AMD EPYC, Intel Xeon).", "single points in VASP, in rev-vdW-DF2, optB88-vdW, BEEF-vdW, 4 runs (55 to 118 atoms): 1,783 to 5,647 s each on 32 vCPUs (AMD EPYC).", "single points in VASP, in rev-vdW-DF2, optB88-vdW, BEEF-vdW, 4 runs (16 to 40 atoms): 1,197 to 2,850 s each on 16 vCPUs (AMD EPYC, Intel Xeon).", "single points in VASP, in r²SCAN+rVV10, 6 runs (16 to 118 atoms): 2,075 to 4,446 s each on 32 vCPUs (AMD EPYC, Intel Xeon).", "single points in VASP, in rev-vdW-DF2, with spin, 3 runs (55 to 118 atoms): 793 to 1,796 s each on 32 vCPUs (AMD EPYC, Intel Xeon).", "search over packings with the learned potential PET-MAD-S and D3 (55 atoms): 187 s on 16 vCPUs (Intel Xeon)."]}